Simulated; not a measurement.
{"series": "Diffusion of Sc along grain boundaries of Ru (hcp)", "what_changes": "the boundary", "about": "These values are gathered from the members' own records, and the series may have further members that aren't given here. A pair of members is compared in the methods that have both. The methods disagree on it if two put it in opposite orders, each by more than any stated margin, and it's otherwise too close to tell if one is within that margin. Signs are counted likewise. A percentage is null where the mean size is within the margin. Agreement between methods doesn't show that they're right.", "quantities": [{"quantity": "activation energy in the easiest direction, in eV", "methods_and_checks": ["r²SCAN forms and saddles in the DFT code, from a learned potential's search, with the other methods as single points on those structures, scaled to their own lattices. They're at 0 K, with one defect in a small periodic cell. Each activation energy counts from the lowest state in its own cell, so a boundary that binds the mover can have a higher one than the crystal and still carry more. H, B, C, N and O were made to travel only as interstitials. This sort missed its lab check, of activation energies in metals. Differences between guests in one metal were off by 0.41 eV, or 148% of their measured size. Differences between metals' self-diffusion were off by 0.50 eV, or 54% of their measured size. Most guests' measurements are of the triple product, which includes segregation, and were compared with the route's top over the guest in the perfect crystal. The median of three of our higher-energy boundaries stood for a polycrystal. Each was taken in its easiest direction, though a real polycrystal needs the harder ones too."], "members": [{"member": "(10-11)[1-210] symmetric tilt boundary", "r²SCAN": 3.62, "PBEsol": 3.84, "RPBE": 3.39}, {"member": "(11-22)[1-100] symmetric tilt boundary", "r²SCAN": 3.61, "PBEsol": 3.81, "RPBE": 3.37}, {"member": "(10-12)[1-210] symmetric tilt boundary", "r²SCAN": 3.64, "PBEsol": 3.88, "RPBE": 3.38}, {"member": "(11-21)[1-100] symmetric tilt boundary", "r²SCAN": 3.24, "PBEsol": 3.47, "RPBE": 3.01}, {"member": "Σ7 (21-30)[0001] symmetric tilt boundary", "note": "For Sc in place of Ru, with one Ru vacancy, at the boundary: its highest hop along [0001] moves 4 atoms at once, by 9.4 Å in all, in a cell only 8.3 Å wide, so its barrier may depend on that width. For Sc as an interstitial, or on a site beside an interstitial Ru atom, at the boundary: in this narrow cell it can travel through its periodic image, by a closed row of displaced atoms or by leaving a part of itself behind, which is no lone defect's route. Such forms, and the hops whose proposed paths do so, were set aside. ", "r²SCAN": 3.83, "PBEsol": 4.04, "RPBE": 3.6}], "agreement": {"margin": 0.05, "all methods": {"on_each_member's_sign": {"agree": 5, "disagree": 0}, "on_each_pair's_order": {"agree": 7, "disagree": 0, "too_close_to_tell": 3}}, "PBEsol against r²SCAN": {"on_each_member's_sign": {"agree": 5, "disagree": 0}, "on_each_pair's_order": {"agree": 7, "disagree": 0, "too_close_to_tell": 3}, "mean_difference": 0.22, "mean_absolute_difference_as_percent_of_the_mean_size": 6.1, "mean_absolute_difference_in_changes_between_members_as_percent_of_their_mean_size": 8.3}, "RPBE against r²SCAN": {"on_each_member's_sign": {"agree": 5, "disagree": 0}, "on_each_pair's_order": {"agree": 7, "disagree": 0, "too_close_to_tell": 3}, "mean_difference": -0.238, "mean_absolute_difference_as_percent_of_the_mean_size": 6.6, "mean_absolute_difference_in_changes_between_members_as_percent_of_their_mean_size": 5.8}}}, {"quantity": "segregation energy of the lowest state, in eV (negative where it's bound)", "methods_and_checks": ["r²SCAN forms and saddles in the DFT code, from a learned potential's search, with the other methods as single points on those structures, scaled to their own lattices. They're at 0 K, with one defect in a small periodic cell. Each activation energy counts from the lowest state in its own cell, so a boundary that binds the mover can have a higher one than the crystal and still carry more. H, B, C, N and O were made to travel only as interstitials. This sort missed its lab check, of activation energies in metals. Differences between guests in one metal were off by 0.41 eV, or 148% of their measured size. Differences between metals' self-diffusion were off by 0.50 eV, or 54% of their measured size. Most guests' measurements are of the triple product, which includes segregation, and were compared with the route's top over the guest in the perfect crystal. The median of three of our higher-energy boundaries stood for a polycrystal. Each was taken in its easiest direction, though a real polycrystal needs the harder ones too."], "members": [{"member": "(10-11)[1-210] symmetric tilt boundary", "r²SCAN": -0.47, "PBEsol": -0.5, "RPBE": -0.46}, {"member": "(11-22)[1-100] symmetric tilt boundary", "r²SCAN": -0.53, "PBEsol": -0.55, "RPBE": -0.51}, {"member": "(10-12)[1-210] symmetric tilt boundary", "r²SCAN": -0.85, "PBEsol": -0.88, "RPBE": -0.82}, {"member": "(11-21)[1-100] symmetric tilt boundary", "r²SCAN": -0.58, "PBEsol": -0.61, "RPBE": -0.54}, {"member": "Σ7 (21-30)[0001] symmetric tilt boundary", "note": "For Sc in place of Ru, with one Ru vacancy, at the boundary: its highest hop along [0001] moves 4 atoms at once, by 9.4 Å in all, in a cell only 8.3 Å wide, so its barrier may depend on that width. For Sc as an interstitial, or on a site beside an interstitial Ru atom, at the boundary: in this narrow cell it can travel through its periodic image, by a closed row of displaced atoms or by leaving a part of itself behind, which is no lone defect's route. Such forms, and the hops whose proposed paths do so, were set aside. ", "r²SCAN": -2.06, "PBEsol": -2.11, "RPBE": -1.97}], "agreement": {"margin": 0.05, "all methods": {"on_each_member's_sign": {"agree": 5, "disagree": 0}, "on_each_pair's_order": {"agree": 8, "disagree": 0, "too_close_to_tell": 2}}, "PBEsol against r²SCAN": {"on_each_member's_sign": {"agree": 5, "disagree": 0}, "on_each_pair's_order": {"agree": 8, "disagree": 0, "too_close_to_tell": 2}, "mean_difference": -0.032, "mean_absolute_difference_as_percent_of_the_mean_size": 3.6, "mean_absolute_difference_in_changes_between_members_as_percent_of_their_mean_size": 1.7}, "RPBE against r²SCAN": {"on_each_member's_sign": {"agree": 5, "disagree": 0}, "on_each_pair's_order": {"agree": 8, "disagree": 0, "too_close_to_tell": 2}, "mean_difference": 0.038, "mean_absolute_difference_as_percent_of_the_mean_size": 4.2, "mean_absolute_difference_in_changes_between_members_as_percent_of_their_mean_size": 5.1}}}, {"quantity": "activation energy in the easiest direction less the perfect crystal's, in eV", "methods_and_checks": ["r²SCAN forms and saddles in the DFT code, from a learned potential's search, with the other methods as single points on those structures, scaled to their own lattices. They're at 0 K, with one defect in a small periodic cell. Each activation energy counts from the lowest state in its own cell, so a boundary that binds the mover can have a higher one than the crystal and still carry more. H, B, C, N and O were made to travel only as interstitials. This sort missed its lab check, of activation energies in metals. Differences between guests in one metal were off by 0.41 eV, or 148% of their measured size. Differences between metals' self-diffusion were off by 0.50 eV, or 54% of their measured size. Most guests' measurements are of the triple product, which includes segregation, and were compared with the route's top over the guest in the perfect crystal. The median of three of our higher-energy boundaries stood for a polycrystal. Each was taken in its easiest direction, though a real polycrystal needs the harder ones too."], "members": [{"member": "(10-11)[1-210] symmetric tilt boundary", "r²SCAN": -1.19, "PBEsol": -1.24, "RPBE": -1.07}, {"member": "(11-22)[1-100] symmetric tilt boundary", "r²SCAN": -1.2, "PBEsol": -1.27, "RPBE": -1.09}, {"member": "(10-12)[1-210] symmetric tilt boundary", "r²SCAN": -1.17, "PBEsol": -1.19, "RPBE": -1.08}, {"member": "(11-21)[1-100] symmetric tilt boundary", "r²SCAN": -1.57, "PBEsol": -1.61, "RPBE": -1.45}, {"member": "Σ7 (21-30)[0001] symmetric tilt boundary", "note": "For Sc in place of Ru, with one Ru vacancy, at the boundary: its highest hop along [0001] moves 4 atoms at once, by 9.4 Å in all, in a cell only 8.3 Å wide, so its barrier may depend on that width. For Sc as an interstitial, or on a site beside an interstitial Ru atom, at the boundary: in this narrow cell it can travel through its periodic image, by a closed row of displaced atoms or by leaving a part of itself behind, which is no lone defect's route. Such forms, and the hops whose proposed paths do so, were set aside. ", "r²SCAN": -0.98, "PBEsol": -1.04, "RPBE": -0.86}], "agreement": {"margin": 0.05, "all methods": {"on_each_member's_sign": {"agree": 5, "disagree": 0}, "on_each_pair's_order": {"agree": 7, "disagree": 0, "too_close_to_tell": 3}}, "PBEsol against r²SCAN": {"on_each_member's_sign": {"agree": 5, "disagree": 0}, "on_each_pair's_order": {"agree": 7, "disagree": 0, "too_close_to_tell": 3}, "mean_difference": -0.048, "mean_absolute_difference_as_percent_of_the_mean_size": 3.9, "mean_absolute_difference_in_changes_between_members_as_percent_of_their_mean_size": 9.9}, "RPBE against r²SCAN": {"on_each_member's_sign": {"agree": 5, "disagree": 0}, "on_each_pair's_order": {"agree": 7, "disagree": 0, "too_close_to_tell": 3}, "mean_difference": 0.112, "mean_absolute_difference_as_percent_of_the_mean_size": 9.2, "mean_absolute_difference_in_changes_between_members_as_percent_of_their_mean_size": 5.8}}}, {"quantity": "activation energy of that mover's dilute flux in the easiest direction less the perfect crystal's, in eV (with the segregation energy counted)", "methods_and_checks": ["r²SCAN forms and saddles in the DFT code, from a learned potential's search, with the other methods as single points on those structures, scaled to their own lattices. They're at 0 K, with one defect in a small periodic cell. Each activation energy counts from the lowest state in its own cell, so a boundary that binds the mover can have a higher one than the crystal and still carry more. H, B, C, N and O were made to travel only as interstitials. This sort missed its lab check, of activation energies in metals. Differences between guests in one metal were off by 0.41 eV, or 148% of their measured size. Differences between metals' self-diffusion were off by 0.50 eV, or 54% of their measured size. Most guests' measurements are of the triple product, which includes segregation, and were compared with the route's top over the guest in the perfect crystal. The median of three of our higher-energy boundaries stood for a polycrystal. Each was taken in its easiest direction, though a real polycrystal needs the harder ones too."], "members": [{"member": "(10-11)[1-210] symmetric tilt boundary", "r²SCAN": -1.66, "PBEsol": -1.73, "RPBE": -1.53}, {"member": "(11-22)[1-100] symmetric tilt boundary", "r²SCAN": -1.73, "PBEsol": -1.82, "RPBE": -1.6}, {"member": "(10-12)[1-210] symmetric tilt boundary", "r²SCAN": -2.02, "PBEsol": -2.07, "RPBE": -1.9}, {"member": "(11-21)[1-100] symmetric tilt boundary", "r²SCAN": -2.16, "PBEsol": -2.22, "RPBE": -2.0}, {"member": "Σ7 (21-30)[0001] symmetric tilt boundary", "note": "For Sc in place of Ru, with one Ru vacancy, at the boundary: its highest hop along [0001] moves 4 atoms at once, by 9.4 Å in all, in a cell only 8.3 Å wide, so its barrier may depend on that width. For Sc as an interstitial, or on a site beside an interstitial Ru atom, at the boundary: in this narrow cell it can travel through its periodic image, by a closed row of displaced atoms or by leaving a part of itself behind, which is no lone defect's route. Such forms, and the hops whose proposed paths do so, were set aside. ", "r²SCAN": -3.04, "PBEsol": -3.14, "RPBE": -2.83}], "agreement": {"margin": 0.05, "all methods": {"on_each_member's_sign": {"agree": 5, "disagree": 0}, "on_each_pair's_order": {"agree": 10, "disagree": 0}}, "PBEsol against r²SCAN": {"on_each_member's_sign": {"agree": 5, "disagree": 0}, "on_each_pair's_order": {"agree": 10, "disagree": 0}, "mean_difference": -0.074, "mean_absolute_difference_as_percent_of_the_mean_size": 3.5, "mean_absolute_difference_in_changes_between_members_as_percent_of_their_mean_size": 4.1}, "RPBE against r²SCAN": {"on_each_member's_sign": {"agree": 5, "disagree": 0}, "on_each_pair's_order": {"agree": 10, "disagree": 0}, "mean_difference": 0.15, "mean_absolute_difference_as_percent_of_the_mean_size": 7.1, "mean_absolute_difference_in_changes_between_members_as_percent_of_their_mean_size": 6.6}}}]}